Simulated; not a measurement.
{"series": "added X (5.6 per nm², or 1/2 for each (1×1) cell of the unreconstructed face), on bare TiN(100)", "what_changes": "the halogen X", "about": "These values are gathered from the members' own records, and the series may have further members that aren't given here. A pair of members is compared in the methods that have both. The methods disagree on it if two put it in opposite orders, each by more than any stated margin, and it's otherwise too close to tell if one is within that margin. Signs are counted likewise. A percentage is null where the mean size is within the margin. Agreement between methods doesn't show that they're right.", "quantities": [{"quantity": "the mean energy of 1/2 X₂(g) → X(surface), in eV", "methods_and_checks": ["r²SCAN+rVV10, on the lowest structures that a search on learned potentials and DFT's relaxations found. A mean or a change counts from the starting surface. RPBE and rev-vdW-DF2 are single points on the r²SCAN+rVV10 structures and lattice, and of those only rev-vdW-DF2 has dispersion. The cell keeps the untreated lattice, so a modified layer can be strained. Energies have no zero-point, thermal or spin–orbit terms, and none is a barrier. These values haven't been checked against measurements."], "members": [{"member": "F", "note": "The added atoms lie on the surface, and break none of its back bonds.", "r²SCAN+rVV10": -4.54, "RPBE": -4.0, "rev-vdW-DF2": -4.21}, {"member": "Cl", "note": "The added atoms lie on the surface, and break none of its back bonds.", "r²SCAN+rVV10": -2.61, "RPBE": -1.99, "rev-vdW-DF2": -2.3}, {"member": "Br", "note": "The added atoms lie on the surface, and break none of its back bonds.", "r²SCAN+rVV10": -2.28, "RPBE": -1.59, "rev-vdW-DF2": -1.98}, {"member": "I", "note": "The added atoms lie on the surface, and break none of its back bonds.", "r²SCAN+rVV10": -1.83, "RPBE": -1.07, "rev-vdW-DF2": -1.58}], "agreement": {"margin": 0.03, "all methods": {"on_each_member's_sign": {"agree": 4, "disagree": 0}, "on_each_pair's_order": {"agree": 6, "disagree": 0}}, "RPBE against r²SCAN+rVV10": {"on_each_member's_sign": {"agree": 4, "disagree": 0}, "on_each_pair's_order": {"agree": 6, "disagree": 0}, "mean_difference": 0.652, "mean_absolute_difference_as_percent_of_the_mean_size": 23.2, "mean_absolute_difference_in_changes_between_members_as_percent_of_their_mean_size": 8.6}, "rev-vdW-DF2 against r²SCAN+rVV10": {"on_each_member's_sign": {"agree": 4, "disagree": 0}, "on_each_pair's_order": {"agree": 6, "disagree": 0}, "mean_difference": 0.297, "mean_absolute_difference_as_percent_of_the_mean_size": 10.6, "mean_absolute_difference_in_changes_between_members_as_percent_of_their_mean_size": 3.0}}}, {"quantity": "the change of the work function, in eV", "methods_and_checks": ["r²SCAN+rVV10, on the lowest structures that a search on learned potentials and DFT's relaxations found. A mean or a change counts from the starting surface. RPBE and rev-vdW-DF2 are single points on the r²SCAN+rVV10 structures and lattice, and of those only rev-vdW-DF2 has dispersion. The cell keeps the untreated lattice, so a modified layer can be strained. Energies have no zero-point, thermal or spin–orbit terms, and none is a barrier. These values haven't been checked against measurements."], "members": [{"member": "F", "r²SCAN+rVV10": 2.97, "RPBE": 2.9, "rev-vdW-DF2": 2.75}, {"member": "Cl", "r²SCAN+rVV10": 3.12, "RPBE": 3.09, "rev-vdW-DF2": 2.82}, {"member": "Br", "r²SCAN+rVV10": 2.99, "RPBE": 2.92, "rev-vdW-DF2": 2.64}, {"member": "I", "r²SCAN+rVV10": 2.72, "RPBE": 2.64, "rev-vdW-DF2": 2.35}], "agreement": {"margin": 0.03, "all methods": {"on_each_member's_sign": {"agree": 4, "disagree": 0}, "on_each_pair's_order": {"agree": 5, "disagree": 0, "too_close_to_tell": 1}}, "RPBE against r²SCAN+rVV10": {"on_each_member's_sign": {"agree": 4, "disagree": 0}, "on_each_pair's_order": {"agree": 5, "disagree": 0, "too_close_to_tell": 1}, "mean_difference": -0.0625, "mean_absolute_difference_as_percent_of_the_mean_size": 2.1, "mean_absolute_difference_in_changes_between_members_as_percent_of_their_mean_size": 12.3}, "rev-vdW-DF2 against r²SCAN+rVV10": {"on_each_member's_sign": {"agree": 4, "disagree": 0}, "on_each_pair's_order": {"agree": 5, "disagree": 0, "too_close_to_tell": 1}, "mean_difference": -0.31, "mean_absolute_difference_as_percent_of_the_mean_size": 10.5, "mean_absolute_difference_in_changes_between_members_as_percent_of_their_mean_size": 41.0}}}, {"quantity": "the energy to take off TiX(g), in eV", "methods_and_checks": ["r²SCAN+rVV10. Each value is one local removal from the lowest structure that a search found, with ligands from within 5 Å. What stays behind was only relaxed, so a value is an upper bound, and can jump by several eV between members with the atom that was within reach and how well its hole heals. All the methods share those structures, so their agreement doesn't make such a jump a trend in etching. None has been checked against a measurement. RPBE and rev-vdW-DF2 are single points on the r²SCAN+rVV10 structures and lattice, and of those only rev-vdW-DF2 has dispersion. The cell keeps the untreated lattice, so a modified layer can be strained. Energies have no zero-point, thermal or spin–orbit terms, and none is a barrier."], "members": [{"member": "F", "note": "Bonds cut: 5 Ti–N. It had 1 of its 1 ligand already.", "r²SCAN+rVV10": 7.62, "RPBE": 6.6, "rev-vdW-DF2": 7.88}, {"member": "Cl", "note": "Bonds cut: 5 Ti–N. It had 1 of its 1 ligand already.", "r²SCAN+rVV10": 7.59, "RPBE": 6.43, "rev-vdW-DF2": 7.97}, {"member": "Br", "note": "Bonds cut: 5 Ti–N. It had 1 of its 1 ligand already.", "r²SCAN+rVV10": 7.68, "RPBE": 6.42, "rev-vdW-DF2": 8.08}, {"member": "I", "note": "Bonds cut: 5 Ti–N. It had 1 of its 1 ligand already.", "r²SCAN+rVV10": 7.82, "RPBE": 6.4, "rev-vdW-DF2": 8.26}], "agreement": {"margin": 0.03, "all methods": {"on_each_member's_sign": {"agree": 4, "disagree": 0}, "on_each_pair's_order": {"agree": 0, "disagree": 3, "too_close_to_tell": 3}}, "RPBE against r²SCAN+rVV10": {"on_each_member's_sign": {"agree": 4, "disagree": 0}, "on_each_pair's_order": {"agree": 0, "disagree": 2, "too_close_to_tell": 4}, "mean_difference": -1.22, "mean_absolute_difference_as_percent_of_the_mean_size": 15.8, "mean_absolute_difference_in_changes_between_members_as_percent_of_their_mean_size": 173.3}, "rev-vdW-DF2 against r²SCAN+rVV10": {"on_each_member's_sign": {"agree": 4, "disagree": 0}, "on_each_pair's_order": {"agree": 5, "disagree": 0, "too_close_to_tell": 1}, "mean_difference": 0.37, "mean_absolute_difference_as_percent_of_the_mean_size": 4.8, "mean_absolute_difference_in_changes_between_members_as_percent_of_their_mean_size": 74.7}}}, {"quantity": "the energy to take off TiX₄(g), in eV", "methods_and_checks": ["r²SCAN+rVV10. Each value is one local removal from the lowest structure that a search found, with ligands from within 5 Å. What stays behind was only relaxed, so a value is an upper bound, and can jump by several eV between members with the atom that was within reach and how well its hole heals. All the methods share those structures, so their agreement doesn't make such a jump a trend in etching. None has been checked against a measurement. RPBE and rev-vdW-DF2 are single points on the r²SCAN+rVV10 structures and lattice, and of those only rev-vdW-DF2 has dispersion. The cell keeps the untreated lattice, so a modified layer can be strained. Energies have no zero-point, thermal or spin–orbit terms, and none is a barrier."], "members": [{"member": "F", "note": "Bonds cut: 5 Ti–N and 4 Ti–F. It had none of its 4 ligands, and took 4 from other atoms.", "r²SCAN+rVV10": 4.6, "RPBE": 2.82, "rev-vdW-DF2": 4.04}, {"member": "Cl", "note": "Bonds cut: 5 Ti–N and 4 Ti–Cl. It had none of its 4 ligands, and took 4 from other atoms.", "r²SCAN+rVV10": 5.19, "RPBE": 2.94, "rev-vdW-DF2": 4.73}, {"member": "Br", "note": "Bonds cut: 4 Ti–Br and 5 Ti–N. It had none of its 4 ligands, and took 4 from other atoms.", "r²SCAN+rVV10": 5.5, "RPBE": 3.0, "rev-vdW-DF2": 5.03}, {"member": "I", "note": "Bonds cut: 4 Ti–I and 5 Ti–N. It had none of its 4 ligands, and took 4 from other atoms.", "r²SCAN+rVV10": 5.99, "RPBE": 3.05, "rev-vdW-DF2": 5.54}], "agreement": {"margin": 0.03, "all methods": {"on_each_member's_sign": {"agree": 4, "disagree": 0}, "on_each_pair's_order": {"agree": 6, "disagree": 0}}, "RPBE against r²SCAN+rVV10": {"on_each_member's_sign": {"agree": 4, "disagree": 0}, "on_each_pair's_order": {"agree": 6, "disagree": 0}, "mean_difference": -2.37, "mean_absolute_difference_as_percent_of_the_mean_size": 44.5, "mean_absolute_difference_in_changes_between_members_as_percent_of_their_mean_size": 83.3}, "rev-vdW-DF2 against r²SCAN+rVV10": {"on_each_member's_sign": {"agree": 4, "disagree": 0}, "on_each_pair's_order": {"agree": 6, "disagree": 0}, "mean_difference": -0.485, "mean_absolute_difference_as_percent_of_the_mean_size": 9.1, "mean_absolute_difference_in_changes_between_members_as_percent_of_their_mean_size": 7.6}}}]}